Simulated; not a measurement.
{"material": "Cmcm TiSi₂(010) on P4/n SrBr₂(001)", "family": "metals on semiconductors and insulators", "design": {"substrate": "SrBr2", "film": "TiSi2 Cmcm", "fit": 1}, "method": "One abrupt interface between two stoichiometric slabs in vacuum, at 0 K, with the film strained to the substrate. Indices are on the axes of each space group's standard setting. Each crystal was relaxed beforehand in r²SCAN+rVV10 in VASP. The learned potential PET-MAD ranked its faces and endings, and with D3 chose the arrangement, and but for magnetic metals and some other magnets set the film's thinning and inner displacements and each slab's far face, which DFT holds as they are. r²SCAN+rVV10 in our DFT code (PAW, 480 eV, dipole correction) relaxed up to 6 Å on each side of the interface, and the same atoms of each slab alone, for up to three pairs of endings. The values are those of the pair with the highest work of separation less the cost of its two cuts, which is the potential's less what the bare slabs gain in DFT. Band edges are those of the unstrained bulk crystals in HSE06, plus any spin–orbit shift from r²SCAN in VASP, lined up by the atoms' potentials in each slab's middle, and followed to the interface along any field there.", "check_against_measurements": {"summary": "The barriers were compared with published measurements on 249 pairs, whatever face was measured and with a pair's two barriers related by its measured gap, and were 0.45 eV off for electrons and 0.53 for holes (root mean square), with the largest misses on wide gaps. Their differences between two substrates under one metal beat predicting none, though for electrons only narrowly without the gaps of over 5 eV, but those between two metals on one substrate didn't: they were 0.44 eV off against 0.38, though 70% of those measured at 0.2 eV or more had the right sign. The works were compared with those of 62 pairs, mostly from liquid drops on ceramics or glass and then raised by 28% (the median by which the solid metals' calculated surface energies exceed their liquids' measured surface tensions), and were 0.76 J/m² too high on average, most of all on nitrides, SiC and diamond, and their differences were worse than predicting none (1.04 against 0.54 J/m²). The dipole is unchecked. Where two metals' barriers were calculated to differ by 0.65 eV or more, the measured difference was typically a third of that, so a ranking of metals is the calculation's, and may not hold in real contacts. The 25 electron barriers that were calculated at 0.6 eV or less, with 1.5 eV or more for holes, were 0.5 eV too low on average. About a fifth of the library was added after this comparison: most of its magnets, ordered alloys and semimetals, every crystal of over 24 atoms, and those with Pr, Nd or a noble gas. Eleven electron barriers with those metals, seven of them Cr's, were then 0.77 eV off, or 0.43 without Cr on BN, which was 2.2 eV too low. Three more were stopped unfinished.", "properties": {"electron barrier": {"bar": "missed, with an error in a change of substrate of 0.63 eV, against a bar of 0.40 and 1.31 for predicting no change", "least_change_taken_as_resolved": "0.65 eV"}, "hole barrier": {"bar": "missed, with an error in a change of substrate of 0.80 eV, against a bar of 0.40 and 1.71 for predicting no change", "least_change_taken_as_resolved": "0.8 eV"}}, "failed": {"a barrier's change between two metals on one substrate": "an error of 0.44 eV, against a bar of 0.40 and 0.38 for predicting no change", "work of separation": "an error in a change of 1.04 J/m², against a bar of 0.45 and 0.54 for predicting no change"}}, "known_limit": "Against measurements of liquid metals on crystals with a gap, this method's works of separation did worse than predicting no change. They are those of ideal, clean faces, and can be many times the measured ones, above all on diamond, SiC and nitrides.", "warnings": ["Only those faces of SrBr₂ that have small cells were tried, so it may have one of lower energy.", "Nothing tests how far the two crystals would react in time, or whether this interface could be grown. Other faces, endings or oxygen contents can give very different values."], "caution": "Some of these results are doubtful; see the notes after them.", "substrate": {"formula": "SrBr2", "space_group": "P4/n", "lattice_lengths_A": [11.598, 11.598, 7.085], "face": "(001)", "cells_in_the_ending": 1, "outer_planes_before_relaxing": "Br, Br₄ at 0.9 Å, Sr₄ at 1.8 Å, SrBr₄ at 2.7 Å (the cut goes through a plane of Br₂, and leaves it partly filled, with Br)", "on_the_relaxed_bare_face": "each element's outermost atom lies at a depth of 0.0 Å for Br and 1.8 Å for Sr", "hse06_gap_eV": 5.51, "r2scan_rvv10_gap_without_spin_orbit_coupling_eV": 5.03, "spin_orbit_coupling_included": true, "bare_ionisation_energy_eV": 7.27, "bare_electron_affinity_eV": 1.76}, "film": {"formula": "TiSi2", "space_group": "Cmcm", "lattice_lengths_A": [3.522, 13.501, 3.563], "face": "(010)", "cells_in_the_ending": 1, "outer_planes_before_relaxing": "Ti, Si at 0.6 Å, Si at 2.2 Å, Ti at 2.8 Å", "on_the_relaxed_bare_face": "each element's outermost atom lies at a depth of 0.0 Å for Ti and 0.1 Å for Si", "note": "The lattice lengths are the unstrained crystal's, and the bare levels the strained film's.", "bare_work_function_eV": 3.67}, "fit": "10 cells of TiSi₂(010) on 1 of SrBr₂(001), with [10-3] along [100], in 134.5 Å² and 210 atoms; the film is strained by +4.1% and +2.9% in the plane and −1.6% along its normal", "values": {"electron_barrier_eV": 1.81, "hole_barrier_eV": 3.7, "work_of_separation_J_per_m2": 0.67, "shortest_distance_across_A": 2.45, "interface_dipole_eV": 0.1}, "standard_errors": {}, "definitions": {"electron_barrier_eV": "The substrate's conduction edge less the Fermi level.", "hole_barrier_eV": "The Fermi level less the substrate's valence edge.", "work_of_separation_J_per_m2": "The energy to part the interface into two relaxed slabs, with the film still strained.", "shortest_distance_across_A": "The shortest distance between an atom of the substrate and one of the film.", "interface_dipole_eV": "How far joining raises the film's levels against the substrate's, from where a common vacuum level puts them."}, "search": ["the learned potential PET-MAD, with D3's dispersion, relaxed 80 placings of 3 pairs of endings, and has a work of separation of 0.76 J/m² for this one", "SrBr₂ ends, before relaxing and in one cell of its face, in Br, Br₄ at 0.9 Å, Sr₄ at 1.8 Å, SrBr₄ at 2.7 Å (the cut goes through a plane of Br₂, and leaves it partly filled, with Br)", "TiSi₂ ends, before relaxing and in one cell of its face, in Ti, Si at 0.6 Å, Si at 2.2 Å, Ti at 2.8 Å"], "other_endings": ["in the same DFT with TiSi₂ ending in Si, Ti at 0.6 Å, Si₂ at 2.6 Å, which ranks 0.22 J/m² behind: electron barrier 2.10 eV, hole barrier 3.40 eV, dipole +0.38 eV and work of separation 0.46 J/m², with a bare work function of 4.24 eV for TiSi₂ and Ti–Br nearest across (its joined cell's furthest atom, of Br, moved 0.62 Å)", "in the same DFT with TiSi₂ ending in Si₂, Ti at 2.0 Å, Si at 2.6 Å, which ranks 0.23 J/m² behind: electron barrier 2.84 eV, hole barrier 2.67 eV, dipole +0.66 eV and work of separation 0.46 J/m², with a bare work function of 5.26 eV for TiSi₂ and Si–Br nearest across (its joined cell's furthest atom, of Br, moved 0.52 Å)"], "bonding": "shortest distance across 2.45 Å (Ti–Br, the film's atom first); contacts within 1.17 times their covalent radii and 0.7 Å of both atoms' shortest: Ti–Br 3.7 per nm² at 2.45–2.70 Å, Si–Sr 1.5 per nm² at 3.39 Å, Ti–Sr 3.0 per nm² at 3.75–4.12 Å", "structure": {"cell_A": [[11.598, 0.0, 0.0], [0.0, 11.598, 0.0], [0.0, 0.0, 48.0]], "symbols": "Br Br Br Br Br Sr Sr Sr Sr Sr Br Br Br Br Br Br Br Br Br Br Sr Sr Sr Sr Sr Br Br Br Br Br Br Br Br Br Br Sr Sr Sr Sr Sr Br Br Br Br Br Br Br Br Br Br Sr Sr Sr Sr Sr Br Br Br Br Br Br Br Br Br Br Sr Sr Sr Sr Sr Br Br Br Br Br Br Br Br Br Br Sr Sr Sr Sr Sr Br Br Br Br Br Si Si Ti Si Si Ti Si Si Ti Si Si Ti Si Si Ti Si Si Ti Si Si Ti Si Si Ti Si Si Ti Si Si Ti Si Si Ti Si Si Ti Si Si Ti Si Si Ti Si Si Ti Si Si Ti Si Si Ti Si Si Ti Si Si Ti Si Si Ti Si Si Ti Si Si Ti Si Si Ti Si Si Ti Si Si Ti Si Si Ti Si Si Ti Si Si Ti Si Si Ti Si Si Ti Si Si Ti Si Si Ti Si Si Ti Si Si Ti Si Si Ti Si Si Ti Si Si Ti Si Si Ti Si Si Ti Si Si Ti", "substrate_atoms": 90, "positions_from_the_learned_potential_A": [[5.8, 5.8, 6.94], [9.19, 6.78, 8.16], [10.69, 3.17, 8.19], [2.41, 4.82, 8.16], [0.92, 8.43, 8.2], [9.74, 9.61, 9.13], [7.63, 4.19, 8.78], [1.85, 1.99, 9.12], [3.97, 7.41, 8.78], [11.6, 5.8, 9.73], [8.17, 1.0, 9.8], [4.79, 2.44, 9.86], [3.43, 10.6, 9.8], [6.81, 9.16, 9.86], [5.8, 5.8, 10.63], [0.0, 11.6, 10.49], [9.15, 4.77, 11.46], [0.99, 3.41, 11.62], [2.44, 6.83, 11.47], [10.6, 8.19, 11.62], [5.8, 0.0, 11.59], [7.64, 7.52, 12.41], [9.84, 1.86, 12.36], [3.95, 4.09, 12.41], [1.76, 9.74, 12.36], [8.25, 10.51, 13.25], [6.89, 2.45, 13.25], [3.35, 1.09, 13.25], [4.71, 9.15, 13.25], [5.8, 5.8, 14.15], [0.0, 0.0, 14.15], [9.15, 6.89, 15.06], [10.51, 3.35, 15.06], [2.45, 4.71, 15.06], [1.09, 8.25, 15.06], [9.72, 9.88, 15.93], [7.52, 3.92, 15.93], [1.88, 1.72, 15.93], [4.08, 7.68, 15.93], [0.0, 5.8, 16.69], [8.21, 1.02, 16.94], [4.78, 2.41, 16.94], [3.39, 10.58, 16.94], [6.82, 9.18, 16.94], [5.8, 5.8, 17.69], [0.0, 0.0, 17.69], [9.18, 4.78, 18.45], [1.02, 3.39, 18.45], [2.41, 6.82, 18.45], [10.58, 8.21, 18.45], [5.8, 0.0, 18.7], [7.68, 7.52, 19.46], [9.88, 1.88, 19.46], [3.92, 4.08, 19.46], [1.72, 9.72, 19.46], [8.25, 10.51, 20.33], [6.89, 2.45, 20.33], [3.35, 1.09, 20.33], [4.71, 9.15, 20.33], [5.8, 5.8, 21.24], [0.0, 0.0, 21.24], [9.15, 6.89, 22.14], [10.51, 3.35, 22.14], [2.45, 4.71, 22.14], [1.09, 8.25, 22.14], [9.74, 9.83, 22.92], [7.51, 3.98, 22.99], [1.87, 1.76, 22.92], [4.08, 7.62, 23.0], [11.6, 5.8, 23.76], [8.16, 1.02, 23.88], [4.74, 2.48, 24.04], [3.42, 10.56, 23.9], [6.85, 9.1, 24.03], [5.78, 5.78, 25.1], [0.0, 11.6, 24.56], [9.2, 4.8, 25.55], [1.05, 3.36, 25.57], [2.38, 6.81, 25.56], [10.53, 8.24, 25.57], [5.79, 11.58, 25.54], [7.65, 7.65, 26.68], [9.79, 1.89, 26.3], [3.94, 3.91, 26.7], [1.81, 9.72, 26.37], [8.18, 10.63, 27.3], [6.8, 2.45, 27.24], [3.37, 0.93, 27.29], [4.78, 9.1, 27.24], [11.55, 11.59, 27.69], [0.53, 4.02, 41.06], [9.82, 5.17, 41.03], [11.56, 5.75, 39.05], [10.4, 3.43, 38.61], [10.98, 7.49, 37.0], [9.82, 5.17, 36.42], [11.56, 5.76, 34.48], [10.4, 3.44, 34.46], [0.55, 4.01, 32.53], [9.81, 5.18, 31.95], [11.56, 5.76, 30.23], [9.28, 6.89, 30.08], [8.65, 2.86, 41.06], [6.34, 4.01, 41.03], [8.08, 4.59, 39.05], [6.92, 2.27, 38.61], [7.5, 6.33, 37.0], [6.34, 4.01, 36.42], [8.08, 4.6, 34.48], [6.92, 2.28, 34.44], [8.65, 2.85, 32.51], [6.34, 4.01, 31.85], [8.09, 4.61, 30.15], [5.77, 5.76, 30.01], [5.17, 1.7, 41.06], [2.86, 2.85, 41.03], [4.6, 3.43, 39.05], [3.44, 1.11, 38.61], [4.02, 5.17, 37.0], [2.86, 2.85, 36.42], [4.6, 3.43, 34.47], [3.44, 1.11, 34.45], [5.19, 1.68, 32.49], [2.88, 2.84, 31.9], [4.57, 3.45, 30.17], [2.25, 4.62, 30.08], [1.69, 0.54, 41.06], [10.98, 1.69, 41.03], [1.12, 2.27, 39.05], [11.56, 11.55, 38.61], [0.54, 4.01, 37.0], [10.98, 1.69, 36.42], [1.12, 2.27, 34.48], [11.56, 11.56, 34.46], [1.71, 0.52, 32.52], [10.98, 1.72, 31.97], [1.12, 2.29, 30.26], [10.41, 3.48, 30.12], [10.97, 7.5, 41.06], [8.66, 8.65, 41.03], [10.4, 9.23, 39.05], [9.24, 6.91, 38.61], [9.82, 10.97, 37.0], [8.66, 8.65, 36.42], [10.4, 9.24, 34.49], [9.23, 6.92, 34.45], [10.96, 7.5, 32.53], [8.64, 8.67, 31.89], [10.41, 9.22, 30.26], [8.1, 10.41, 29.94], [7.49, 6.34, 41.06], [5.18, 7.49, 41.03], [6.92, 8.07, 39.05], [5.76, 5.75, 38.61], [6.34, 9.81, 37.0], [5.18, 7.49, 36.42], [6.91, 8.09, 34.48], [5.76, 5.76, 34.44], [7.49, 6.34, 32.5], [5.18, 7.5, 31.84], [6.96, 8.06, 30.17], [4.63, 9.2, 29.9], [4.01, 5.18, 41.06], [1.7, 6.33, 41.03], [3.44, 6.91, 39.05], [2.28, 4.59, 38.61], [2.86, 8.65, 37.0], [1.7, 6.33, 36.42], [3.43, 6.92, 34.47], [2.28, 4.6, 34.45], [4.03, 5.17, 32.5], [1.72, 6.34, 31.94], [3.44, 6.9, 30.14], [1.12, 8.03, 30.1], [9.81, 10.98, 41.06], [7.5, 0.53, 41.03], [9.24, 1.11, 39.05], [8.08, 10.39, 38.61], [8.66, 2.85, 37.0], [7.5, 0.53, 36.42], [9.24, 1.13, 34.49], [8.08, 10.4, 34.45], [9.81, 10.98, 32.52], [7.49, 0.55, 31.88], [9.24, 1.16, 30.28], [6.91, 2.31, 29.91], [6.33, 9.82, 41.06], [4.02, 10.97, 41.03], [5.76, 11.55, 39.05], [4.6, 9.23, 38.61], [5.18, 1.69, 37.0], [4.02, 10.97, 36.42], [5.76, 11.56, 34.48], [4.59, 9.24, 34.44], [6.33, 9.82, 32.49], [4.03, 10.97, 31.87], [5.76, 11.56, 30.25], [3.44, 1.11, 29.93], [2.85, 8.66, 41.06], [0.54, 9.81, 41.03], [2.28, 10.39, 39.05], [1.12, 8.07, 38.61], [1.7, 0.53, 37.0], [0.54, 9.81, 36.42], [2.27, 10.39, 34.49], [1.12, 8.08, 34.46], [2.88, 8.66, 32.51], [0.55, 9.79, 31.97], [2.29, 10.35, 30.27], [11.56, 11.55, 30.14]], "relaxed_positions_A": [[5.8, 5.8, 6.94], [9.19, 6.78, 8.16], [10.69, 3.17, 8.19], [2.41, 4.82, 8.16], [0.92, 8.43, 8.2], [9.74, 9.61, 9.13], [7.63, 4.19, 8.78], [1.85, 1.99, 9.12], [3.97, 7.41, 8.78], [11.6, 5.8, 9.73], [8.17, 1.0, 9.8], [4.79, 2.44, 9.86], [3.43, 10.6, 9.8], [6.81, 9.16, 9.86], [5.8, 5.8, 10.63], [0.0, 11.6, 10.49], [9.15, 4.77, 11.46], [0.99, 3.41, 11.62], [2.44, 6.83, 11.47], [10.6, 8.19, 11.62], [5.8, 0.0, 11.59], [7.64, 7.52, 12.41], [9.84, 1.86, 12.36], [3.95, 4.09, 12.41], [1.76, 9.74, 12.36], [8.25, 10.51, 13.25], [6.89, 2.45, 13.25], [3.35, 1.09, 13.25], [4.71, 9.15, 13.25], [5.8, 5.8, 14.15], [0.0, 0.0, 14.15], [9.15, 6.89, 15.06], [10.51, 3.35, 15.06], [2.45, 4.71, 15.06], [1.09, 8.25, 15.06], [9.72, 9.88, 15.93], [7.52, 3.92, 15.93], [1.88, 1.72, 15.93], [4.08, 7.68, 15.93], [0.0, 5.8, 16.69], [8.21, 1.02, 16.94], [4.78, 2.41, 16.94], [3.39, 10.58, 16.94], [6.82, 9.18, 16.94], [5.8, 5.8, 17.69], [0.0, 0.0, 17.69], [9.18, 4.78, 18.45], [1.02, 3.39, 18.45], [2.41, 6.82, 18.45], [10.58, 8.21, 18.45], [5.8, 0.0, 18.7], [7.68, 7.52, 19.46], [9.88, 1.88, 19.46], [3.92, 4.08, 19.46], [1.72, 9.72, 19.46], [8.25, 10.51, 20.33], [6.89, 2.45, 20.33], [3.35, 1.09, 20.33], [4.71, 9.15, 20.33], [5.8, 5.8, 21.24], [0.0, 0.0, 21.24], [9.15, 6.89, 22.14], [10.51, 3.35, 22.14], [2.45, 4.71, 22.14], [1.09, 8.25, 22.14], [9.73, 9.83, 22.97], [7.5, 3.98, 23.05], [1.86, 1.77, 22.97], [4.09, 7.61, 23.06], [11.59, 5.8, 23.81], [8.18, 1.02, 23.86], [4.74, 2.49, 23.99], [3.4, 10.56, 23.87], [6.84, 9.09, 23.99], [5.79, 5.78, 25.13], [-0.0, 11.6, 24.56], [9.21, 4.8, 25.58], [1.03, 3.36, 25.6], [2.37, 6.79, 25.57], [10.55, 8.23, 25.6], [5.79, 11.58, 25.53], [7.64, 7.69, 26.75], [9.74, 1.87, 26.37], [3.94, 3.88, 26.76], [1.84, 9.71, 26.4], [8.19, 10.67, 27.24], [6.78, 2.46, 27.19], [3.37, 0.89, 27.23], [4.79, 9.1, 27.18], [11.57, 11.58, 27.68], [0.54, 4.02, 41.08], [9.82, 5.18, 41.05], [11.56, 5.76, 39.07], [10.4, 3.44, 38.63], [10.98, 7.5, 37.02], [9.82, 5.18, 36.44], [11.56, 5.76, 34.48], [10.41, 3.44, 34.48], [0.57, 4.03, 32.52], [9.79, 5.18, 31.92], [11.56, 5.76, 30.2], [9.24, 6.89, 30.05], [8.66, 2.86, 41.08], [6.34, 4.02, 41.05], [8.08, 4.6, 39.07], [6.92, 2.28, 38.63], [7.5, 6.34, 37.02], [6.34, 4.02, 36.44], [8.08, 4.6, 34.47], [6.93, 2.28, 34.46], [8.67, 2.84, 32.52], [6.34, 3.99, 31.82], [8.09, 4.61, 30.1], [5.77, 5.76, 29.99], [5.18, 1.7, 41.08], [2.86, 2.86, 41.05], [4.6, 3.44, 39.07], [3.44, 1.12, 38.63], [4.02, 5.18, 37.02], [2.86, 2.86, 36.44], [4.62, 3.43, 34.48], [3.45, 1.11, 34.47], [5.2, 1.68, 32.51], [2.93, 2.85, 31.86], [4.59, 3.47, 30.06], [2.29, 4.63, 30.05], [1.7, 0.54, 41.08], [10.98, 1.7, 41.05], [1.12, 2.28, 39.07], [11.56, 11.56, 38.63], [0.54, 4.02, 37.02], [10.98, 1.7, 36.44], [1.13, 2.27, 34.48], [11.56, 11.56, 34.49], [1.72, 0.52, 32.53], [10.98, 1.72, 31.98], [1.13, 2.3, 30.29], [10.41, 3.47, 30.11], [10.98, 7.5, 41.08], [8.66, 8.66, 41.05], [10.4, 9.24, 39.07], [9.24, 6.92, 38.63], [9.82, 10.98, 37.02], [8.66, 8.66, 36.44], [10.39, 9.25, 34.48], [9.23, 6.92, 34.47], [10.96, 7.49, 32.52], [8.6, 8.67, 31.86], [10.4, 9.22, 30.29], [8.07, 10.38, 29.9], [7.5, 6.34, 41.08], [5.18, 7.5, 41.05], [6.92, 8.08, 39.07], [5.76, 5.76, 38.63], [6.34, 9.82, 37.02], [5.18, 7.5, 36.44], [6.91, 8.09, 34.48], [5.76, 5.76, 34.46], [7.48, 6.35, 32.5], [5.18, 7.54, 31.82], [6.95, 8.06, 30.05], [4.61, 9.2, 29.88], [4.02, 5.18, 41.08], [1.7, 6.34, 41.05], [3.44, 6.92, 39.07], [2.28, 4.6, 38.63], [2.86, 8.66, 37.02], [1.7, 6.34, 36.44], [3.45, 6.92, 34.47], [2.3, 4.6, 34.47], [4.05, 5.17, 32.5], [1.73, 6.34, 31.92], [3.44, 6.91, 30.09], [1.12, 8.05, 30.1], [9.82, 10.98, 41.08], [7.5, 0.54, 41.05], [9.24, 1.12, 39.07], [8.08, 10.4, 38.63], [8.66, 2.86, 37.02], [7.5, 0.54, 36.44], [9.25, 1.12, 34.5], [8.08, 10.4, 34.47], [9.81, 11.0, 32.53], [7.51, 0.54, 31.87], [9.24, 1.16, 30.28], [6.92, 2.32, 29.88], [6.34, 9.82, 41.08], [4.02, 10.98, 41.05], [5.76, 11.56, 39.07], [4.6, 9.24, 38.63], [5.18, 1.7, 37.02], [4.02, 10.98, 36.44], [5.76, 11.56, 34.49], [4.6, 9.24, 34.46], [6.33, 9.84, 32.51], [4.02, 10.98, 31.86], [5.77, 11.56, 30.26], [3.46, 1.15, 29.9], [2.86, 8.66, 41.08], [0.54, 9.82, 41.05], [2.28, 10.4, 39.07], [1.12, 8.08, 38.63], [1.7, 0.54, 37.02], [0.54, 9.82, 36.44], [2.28, 10.4, 34.5], [1.12, 8.08, 34.48], [2.86, 8.68, 32.52], [0.55, 9.8, 31.97], [2.29, 10.36, 30.27], [11.56, 11.56, 30.14]], "largest_force_eV_per_A": 0.072}, "notes_on_the_results": {"warnings": ["SrBr₂'s bare levels, and so the dipole, are those of its partly filled plane, and may be far from a real surface's. So may the line-up, where the crystals hardly bond."]}, "run_times": ["structure search with the learned potential PET-MAD and D3 (210 atoms): 621 s on 16 vCPUs (AMD EPYC).", "r²SCAN+rVV10 potentials and edges of a bulk crystal in our DFT code (30 atoms): 19 s on 16 vCPUs (Intel Xeon).", "HSE06 band edges of a bulk crystal in our DFT code (30 atoms): 23 s on 60 vCPUs (AMD EPYC).", "r²SCAN+rVV10 relaxation of a slab in our DFT code, 7 runs (90 to 210 atoms): 69 to 1,432 s each on 16 vCPUs (Intel Xeon).", "r²SCAN+rVV10 single point of a slab in our DFT code, 3 runs (210 atoms): 423 to 721 s each on 60 vCPUs (Intel Xeon).", "r²SCAN+rVV10 single point of a slab in our DFT code, 4 runs (90 to 120 atoms): 225 to 344 s each on 16 vCPUs (Intel Xeon)."]}